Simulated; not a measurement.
{"material": "I4mm BaSrTi₂O₆(100) [perovskite (110)] on Pm-3m Rb₃AuO(110)", "family": "junctions of semiconductors and insulators", "design": {"substrate": "Rb3AuO", "film": "BaSrTi2O6", "fit": 1}, "method": "One abrupt interface between two stoichiometric slabs in vacuum, at 0 K, with the film strained to the substrate. Indices are on the axes of each space group's standard setting. Each crystal was relaxed beforehand in r²SCAN+rVV10 in VASP. The learned potential PET-MAD ranked its faces and endings, and with D3 chose the arrangement, and but for magnetic metals and some other magnets set the film's thinning and inner displacements and each slab's far face, which DFT holds as they are. r²SCAN+rVV10 in our DFT code (PAW, 480 eV, dipole correction) relaxed up to 6 Å on each side of the interface, and the same atoms of each slab alone, for up to three pairs of endings. The values are those of the pair with the highest work of separation less the cost of its two cuts, which is the potential's less what the bare slabs gain in DFT. Band edges are those of the unstrained bulk crystals in HSE06, plus any spin–orbit shift from r²SCAN in VASP, lined up by the atoms' potentials in each slab's middle, and followed to the interface along any field there.", "check_against_measurements": {"summary": "The valence offsets were compared with published measurements on 103 pairs, whatever face was measured, and the conduction offsets on 40, many of them derived from measured gaps. They were 0.91 and 0.93 eV off (root mean square). Half of the valence offsets were within 0.38 eV, but 19 missed by over 1 eV, and the worst by 3.9 eV. Sorted afterwards, those with a face that is said to be made neutral by a partly filled plane, or with a warning of a field, did no better than predicting no change, and those with a gap of over 6 eV were about 1.2 eV off. The work and the dipole are unchecked. About a fifth of the library was added after this comparison: most of its magnets, ordered alloys and semimetals, every crystal of over 24 atoms, and those with Pr, Nd or a noble gas.", "properties": {"valence offset": {"bar": "missed, with a mean error in a change of 0.92 eV, against a bar of 0.35 and 1.76 for predicting no change", "least_change_taken_as_resolved": "0.95 eV"}, "conduction offset": {"bar": "missed, with a mean error in a change of 0.70 eV, against a bar of 0.35 and 1.42 for predicting no change", "least_change_taken_as_resolved": "0.95 eV"}}}, "known_limit": "Our DFT code often warns that a k-mesh, which is shifted off Γ, lacks the crystal's symmetry. For 107 bulk crystals with that warning, the HSE06 gaps were within 0.1 eV of VASP's. Its effect on the slabs is untested.", "warnings": ["BaSrTi₂O₆ is a small ordered cell, which stands for a crystal whose mixed atoms are usually disordered. Its gap and band edges may differ from a random one's by a few tenths of an eV.", "Nothing tests how far the two crystals would react in time, or whether this interface could be grown. Other faces, endings or oxygen contents can give very different values."], "caution": "Some of these results are doubtful; see the notes after them.", "substrate": {"formula": "Rb3AuO", "space_group": "Pm-3m", "lattice_lengths_A": [5.462, 5.462, 5.462], "face": "(110)", "cells_in_the_ending": 1, "outer_planes_before_relaxing": "Rb, RbAuO at 1.9 Å (the cut goes through a plane of Rb₂, and leaves it partly filled, with Rb)", "on_the_relaxed_bare_face": "each element's outermost atom lies at a depth of 0.0 Å for Rb, 1.4 Å for O and 1.7 Å for Au", "hse06_gap_eV": 0.97, "r2scan_rvv10_gap_without_spin_orbit_coupling_eV": 0.21, "spin_orbit_coupling_included": true, "bare_ionisation_energy_eV": 1.97, "bare_electron_affinity_eV": 1.0}, "film": {"formula": "BaSrTi2O6", "space_group": "I4mm", "lattice_lengths_A": [5.577, 5.577, 7.928], "face": "(100)", "cells_in_the_ending": 1, "outer_planes_before_relaxing": "O₂, BaSrTi₂O₂ at 1.4 Å, O₄ at 2.8 Å (the cut goes through a plane of O₄, and leaves it partly filled, with O₂)", "on_the_relaxed_bare_face": "each element's outermost atom lies at a depth of 0.0 Å for O, 0.9 Å for Ba, 1.2 Å for Ti and 1.2 Å for Sr", "note": "The lattice lengths are the unstrained crystal's, and the bare levels the strained film's.", "hse06_gap_eV": 3.31, "r2scan_rvv10_gap_without_spin_orbit_coupling_eV": 2.23, "spin_orbit_coupling_included": true, "bare_ionisation_energy_eV": 7.14, "bare_electron_affinity_eV": 3.84}, "fit": "1 cell of BaSrTi₂O₆(100) on 1 of Rb₃AuO(110), with [010] along [001], in 42.2 Å² and 100 atoms; the film is strained by −2.1% and −2.6% in the plane and +1.5% along its normal", "values": {"valence_offset_eV": -2.62, "conduction_offset_eV": -0.29, "work_of_separation_J_per_m2": 0.44, "shortest_distance_across_A": 2.84, "interface_dipole_eV": 2.55, "alignment": "staggered (type II), with the lower conduction edge in BaSrTi₂O₆ and the higher valence edge in Rb₃AuO"}, "standard_errors": {"valence_offset_eV": 0.2, "conduction_offset_eV": 0.2, "interface_dipole_eV": 0.2}, "definitions": {"valence_offset_eV": "The film's valence edge less the substrate's.", "conduction_offset_eV": "The film's conduction edge less the substrate's.", "work_of_separation_J_per_m2": "The energy to part the interface into two relaxed slabs, with the film still strained.", "shortest_distance_across_A": "The shortest distance between an atom of the substrate and one of the film.", "interface_dipole_eV": "How far joining raises the film's levels against the substrate's, from where a common vacuum level puts them.", "standard_errors": "Rough allowances for tied endings, a field in a slab, charge in r²SCAN's bands or a semimetal's gap on the k-mesh. They aren't statistical, and leave out the method's own error."}, "search": ["the learned potential PET-MAD, with D3's dispersion, relaxed 32 placings, and has a work of separation of 0.51 J/m² for this one", "Rb₃AuO ends, before relaxing and in one cell of its face, in Rb, RbAuO at 1.9 Å (the cut goes through a plane of Rb₂, and leaves it partly filled, with Rb)", "BaSrTi₂O₆ ends, before relaxing and in one cell of its face, in O₂, BaSrTi₂O₂ at 1.4 Å, O₄ at 2.8 Å (the cut goes through a plane of O₄, and leaves it partly filled, with O₂)", "BaSrTi₂O₆'s indices are on its ordered cell's axes, and its (100) is the (110) face of its parent perovskite"], "other_endings": [], "bonding": "shortest distance across 2.84 Å (O–Rb, the film's atom first); contacts within 1.17 times their covalent radii and 0.7 Å of both atoms' shortest: O–Rb 9.5 per nm² at 2.84–3.33 Å", "structure": {"cell_A": [[5.462, 0.0, 0.0], [0.0, 7.725, 0.0], [0.0, 0.0, 57.6]], "symbols": "Rb Rb Au O Rb Rb Rb Au O Rb Rb Rb Au O Rb Rb Rb Au O Rb Rb Rb Au O Rb Rb Rb Au O Rb O O Ba Sr Ti Ti O O O O O O Ba Sr Ti Ti O O O O O O Ba Sr Ti Ti O O O O O O Ba Sr Ti Ti O O O O O O Ba Sr Ti Ti O O O O O O Ba Sr Ti Ti O O O O O O Ba Sr Ti Ti O O O O", "substrate_atoms": 30, "positions_from_the_learned_potential_A": [[2.73, 2.15, 7.09], [0.0, 7.26, 8.51], [5.46, 3.55, 8.85], [2.73, 0.12, 8.56], [2.73, 5.57, 10.27], [2.74, 1.66, 10.77], [0.0, 3.86, 12.43], [0.0, 0.0, 12.43], [2.73, 3.86, 12.43], [2.73, 1.93, 14.36], [2.73, 5.79, 14.36], [0.0, 0.0, 16.29], [0.0, 3.86, 16.29], [2.73, 0.0, 16.29], [2.73, 5.79, 18.22], [2.73, 1.93, 18.22], [0.0, 3.86, 20.16], [0.0, 0.0, 20.16], [2.73, 3.86, 20.16], [2.73, 1.93, 22.09], [2.73, 5.79, 22.09], [0.0, 0.0, 24.02], [0.0, 3.86, 24.02], [2.73, 0.0, 24.02], [2.75, 5.56, 25.76], [2.69, 1.75, 26.24], [0.01, 3.54, 28.32], [5.36, 7.47, 27.46], [2.76, 3.95, 27.91], [2.43, 6.17, 29.31], [0.22, 0.31, 50.5], [3.31, 4.47, 50.51], [4.5, 2.39, 49.62], [4.49, 6.26, 49.28], [2.02, 4.33, 49.32], [1.51, 0.45, 49.32], [1.76, 2.39, 49.53], [1.78, 6.26, 49.3], [3.04, 4.23, 47.83], [0.27, 4.31, 48.08], [0.49, 0.55, 47.83], [3.26, 0.5, 48.07], [1.77, 6.25, 46.52], [1.77, 2.38, 46.5], [4.44, 0.47, 46.56], [4.56, 4.28, 46.56], [4.5, 6.26, 46.59], [4.51, 2.4, 46.51], [0.41, 0.47, 45.13], [3.14, 0.47, 45.13], [3.14, 4.33, 45.13], [0.41, 4.33, 45.13], [4.5, 2.38, 43.72], [4.51, 6.23, 43.72], [1.77, 4.29, 43.72], [1.77, 0.43, 43.72], [1.77, 2.41, 43.71], [1.78, 6.27, 43.72], [3.14, 4.33, 42.3], [0.4, 4.33, 42.3], [0.41, 0.47, 42.3], [3.14, 0.47, 42.3], [1.77, 6.24, 40.89], [1.77, 2.37, 40.89], [4.5, 0.43, 40.89], [4.51, 4.29, 40.89], [4.5, 6.27, 40.88], [4.51, 2.4, 40.89], [0.41, 0.47, 39.47], [3.14, 0.47, 39.47], [3.14, 4.33, 39.47], [0.41, 4.33, 39.47], [4.5, 2.38, 38.06], [4.51, 6.23, 38.06], [1.77, 4.29, 38.06], [1.77, 0.43, 38.06], [1.77, 2.41, 38.05], [1.78, 6.27, 38.06], [3.11, 4.31, 36.57], [0.38, 4.34, 36.65], [0.44, 0.47, 36.57], [3.17, 0.44, 36.66], [1.77, 6.24, 35.25], [1.77, 2.39, 35.28], [4.56, 0.48, 35.23], [4.45, 4.29, 35.23], [4.5, 6.25, 35.15], [4.51, 2.39, 35.22], [0.28, 0.48, 33.65], [3.03, 0.55, 33.95], [3.25, 4.3, 33.65], [0.49, 4.24, 33.9], [4.5, 2.4, 32.18], [4.53, 6.25, 32.55], [1.54, 4.31, 32.45], [2.02, 0.45, 32.47], [1.77, 2.38, 32.23], [1.78, 6.25, 32.4], [0.28, 4.47, 31.18], [3.33, 0.31, 31.27]], "relaxed_positions_A": [[2.73, 2.15, 7.09], [0.0, 7.26, 8.51], [5.46, 3.55, 8.85], [2.73, 0.12, 8.56], [2.73, 5.57, 10.27], [2.74, 1.66, 10.77], [0.0, 3.86, 12.43], [0.0, 0.0, 12.43], [2.73, 3.86, 12.43], [2.73, 1.93, 14.36], [2.73, 5.79, 14.36], [0.0, 0.0, 16.29], [0.0, 3.86, 16.29], [2.73, 0.0, 16.29], [2.73, 5.79, 18.22], [2.73, 1.93, 18.22], [0.0, 3.86, 20.16], [0.0, 0.0, 20.16], [2.73, 3.86, 20.16], [2.73, 1.93, 22.09], [2.73, 5.79, 22.09], [0.0, 0.0, 24.02], [0.0, 3.86, 24.02], [2.73, 0.0, 24.02], [2.75, 5.56, 25.76], [2.69, 1.74, 26.27], [0.02, 3.54, 28.36], [5.35, 7.49, 27.5], [2.78, 3.96, 27.9], [2.42, 6.17, 29.3], [0.22, 0.31, 50.49], [3.31, 4.46, 50.5], [4.5, 2.39, 49.61], [4.49, 6.25, 49.27], [2.02, 4.33, 49.31], [1.51, 0.45, 49.31], [1.76, 2.39, 49.52], [1.78, 6.25, 49.29], [3.04, 4.22, 47.82], [0.27, 4.3, 48.07], [0.49, 0.54, 47.82], [3.26, 0.49, 48.06], [1.77, 6.24, 46.5], [1.77, 2.37, 46.49], [4.44, 0.46, 46.55], [4.56, 4.28, 46.55], [4.5, 6.25, 46.58], [4.51, 2.39, 46.5], [0.41, 0.46, 45.12], [3.14, 0.46, 45.12], [3.14, 4.32, 45.12], [0.4, 4.32, 45.12], [4.5, 2.37, 43.71], [4.5, 6.22, 43.71], [1.77, 4.28, 43.71], [1.77, 0.42, 43.71], [1.77, 2.4, 43.7], [1.78, 6.26, 43.71], [3.14, 4.32, 42.29], [0.4, 4.33, 42.29], [0.41, 0.46, 42.29], [3.14, 0.46, 42.29], [1.77, 6.23, 40.88], [1.77, 2.36, 40.88], [4.5, 0.42, 40.88], [4.5, 4.28, 40.88], [4.5, 6.26, 40.87], [4.51, 2.4, 40.88], [0.41, 0.46, 39.46], [3.14, 0.46, 39.46], [3.14, 4.32, 39.46], [0.4, 4.32, 39.46], [4.5, 2.37, 38.05], [4.5, 6.22, 38.05], [1.77, 4.28, 38.05], [1.77, 0.42, 38.05], [1.77, 2.4, 38.04], [1.78, 6.26, 38.05], [3.1, 4.31, 36.57], [0.37, 4.34, 36.64], [0.44, 0.47, 36.57], [3.17, 0.44, 36.65], [1.77, 6.24, 35.23], [1.77, 2.38, 35.25], [4.55, 0.47, 35.22], [4.45, 4.29, 35.22], [4.5, 6.25, 35.15], [4.51, 2.39, 35.21], [0.29, 0.46, 33.65], [3.04, 0.54, 33.93], [3.25, 4.3, 33.64], [0.49, 4.24, 33.89], [4.5, 2.39, 32.18], [4.53, 6.24, 32.53], [1.54, 4.31, 32.43], [2.02, 0.45, 32.45], [1.76, 2.37, 32.22], [1.78, 6.24, 32.39], [0.27, 4.47, 31.18], [3.33, 0.3, 31.25]], "largest_force_eV_per_A": 0.048}, "notes_on_the_results": {"warnings": ["Rb₃AuO's bare levels, and so the dipole, are those of its partly filled plane, and may be far from a real surface's. So may the line-up, where the crystals hardly bond.", "The slab of BaSrTi₂O₆ carries a field, by which its levels are put 0.19 eV lower at the interface than in its middle. The values are less sure for that.", "BaSrTi₂O₆'s bare levels, and so the dipole, are those of its partly filled plane, and may be far from a real surface's. So may the line-up, where the crystals hardly bond.", "In r²SCAN's narrower gaps the two crystals' bands overlap, so charge that passes between them may make the offsets too small."]}, "run_times": ["structure search with the learned potential PET-MAD and D3 (100 atoms): 337 s on 16 vCPUs (AMD EPYC).", "r²SCAN+rVV10 potentials and edges of a bulk crystal in our DFT code, 2 runs (5 to 10 atoms): 10 s each on 16 vCPUs (AMD EPYC, Intel Xeon).", "HSE06 band edges of a bulk crystal in our DFT code, 2 runs (5 to 10 atoms): 9 to 11 s each on 16 vCPUs (AMD EPYC).", "r²SCAN+rVV10 relaxation of a slab in our DFT code, 3 runs (30 to 100 atoms): 53 to 305 s each on 16 vCPUs (Intel Xeon).", "r²SCAN+rVV10 single point of a slab in our DFT code, 3 runs (30 to 100 atoms): 40 to 142 s each on 16 vCPUs (AMD EPYC, Intel Xeon)."]}